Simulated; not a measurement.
{"film": "amorphous In–Ga oxide (In:Ga = 1:2)", "defect": "an oxygen vacancy", "series": "Oxygen vacancies in amorphous In–Ga oxide (In:Ga = 1:2), from site to site", "method": "Plane-wave PAW DFT in our DFT code, at the one k-point (¼, ¼, ¼) and at the film's own fixed lattice. r²SCAN found the structures, with the middle of a smooth cutoff at 330 eV in the searches and then at 540 eV. HSE06, DD-PBE0 and HISS are single points at those structures, at 510 eV. DD-PBE0 has 1/ε∞ = 0.284 of exact exchange, by the film's calculated ε∞, and HISS is a double range-separated hybrid. An even number of electrons was relaxed without spin, and then tested for a lower magnetic state in r²SCAN, but in the hybrids only at saddles with a narrow gap. \"HSE06, relaxed\" is no single point, but has each structure converged again in HSE06. At each charge DFT relaxed starting structures about the site, and for a full shell that stayed there a learned potential proposed more. The lowest form at the site was taken, which needn't be the lowest in the cell. Where hops were searched, it then settled, step by step, into any lower minimum that it reaches with its electrons kept, either over less than 0.2 eV or, if that minimum is no hop away, by a way no higher than its lowest hop. Values are for the settled form unless they say otherwise. A vacancy lies at that O site of the perfect film which is left over when all O are matched to those by the least movement, so it can move while trapped electrons stay on some of the same metals. An ionised one often settles at another site, and its main level then includes that move. Annealing, which wasn't done, would let an ionised one find lower sites and the glass close up further about it, and so raise its levels. A hop moves an O or H by over 1.5 Å to another site, or changes what an H is bonded to. It keeps any trapped electrons at every minimum and saddle on its way, and in r²SCAN has a barrier back of at least 0.15 eV. Its barrier is r²SCAN's highest saddle over the start, with no zero-point energy or correction for images. Where it has several, those within 0.1 eV of that one were tested too, and some lower ones, as where its prefactor is large. Its rate adds the waiting time over any of them that lengthens the wait by a quarter or more in some method. An untested one may still be the slowest. A rate is along that one way, and counts no time in any minimum but the start. A hop's end may fall further. A single hop may be undone, so these aren't the activation energies of diffusion. Climbing-image nudged elastic bands (NEBs) ran towards the likeliest neighbouring minima. A saddle was sought at each hump, and any that converged was relaxed down both sides, until saddles, or NEBs with no hump, joined the two ends, or a few rounds had run. The lowest hops found are given, with each sort of end in turn. Rates are from harmonic transition-state theory with quantum modes and no thermal expansion, times Skodje and Truhlar's tunnelling factor for a parabolic barrier. A prefactor is one saddle's rate divided by exp(−barrier/kT), so it includes the zero-point energy, which the barrier leaves out. Every method's rate has r²SCAN's prefactor, in which any other mode within 15 cm⁻¹ of zero counts as 15. The modes are the whole cell's, at the lower cutoff. Structures and charges are r²SCAN's. In, Ga and Zn count as bonded to O within 2.65, 2.35 and 2.5 Å, and to H within 2.45, 2.2 and 2.25. A bond to O is broken or made if it passes that by 0.15 Å on both sides. Coordinates are in Å from the O, the vacant site, the H or the middle of two H.", "film's_making": "The film is modelled by 8 cubic, periodic and stoichiometric cells of 180 atoms, with no surface and no hydrogen of their own. A learned potential cooled each from a melt, at 10 K/ps from 1,900 to 700 K, at no pressure. r²SCAN relaxed the cells to zero pressure, though a cube keeps a shear stress of about 1 GPa, and aged them: it put a vacancy (neutral, and +2) or a proton at each O, or a hydride beside each metal atom, relaxed, undid that and relaxed again, and kept any form that was over 0.04 eV lower with no O–O or metal–metal bond. A wider search can still find lower ones. A sputtered or ALD film isn't made so, and its structure may differ.", "known_errors": "At 34 sites r²SCAN's search was repeated with twice the effort and another seed. Of their 50 lowest barriers, 37 stayed within 0.05 eV. The rest moved by a median of 24%, and three several-fold, mostly as the defect began in another form. At the full cutoff and with opposite finite differences, 12 hops' r²SCAN prefactors moved by 0.08 of a decade (root mean square; 20%), but the harmonic approximation itself wasn't tested. Converged again in cells eight times as large, in r²SCAN at the lower cutoff, 61 barriers moved by 0.10 eV (root mean square; 12% of their mean), and most where the defect rearranges the film widely. Nine more had saddles whose filled level lay over r²SCAN's conduction edge or within 0.3 eV of it, and at least four of those ionised. Even with their electrons kept at the defect, the nine fell by 25% on average (17% in HSE06 at those structures), and two by over 75%. At the same structures, 31 r²SCAN barriers differed in VASP by 0.05 eV (root mean square; 6%). Against the RPA at the same structures, 36 barriers of defects with H were on average 12% lower in r²SCAN, and 7 to 8% in HSE06 and DD-PBE0, while HISS's scattered by 12%. For 24 of bare vacancies, the root mean square difference was 5% in HSE06 and DD-PBE0, 10% in r²SCAN and 14% in HISS. ", "lab_check": "We found no measured barrier or rate that is known to be this defect's, so these values are unchecked. Models of films' anneals and transistors' drift that were built on like calculations have missed their tests against measurements.", "cell": {"atoms": "In24 Ga48 O108", "side_Å": 13.07, "film's_density_g/cm³": 5.82}, "site": "cell 6, site 169 (Ga3), an O that was chosen at random, apart from its cell's others", "charges": [{"charge": "+2", "start": {"vacant_O_site_in_the_perfect_film": {"its_metals_(and_how_many_O_each_has)": "Ga at 1.84 Å (4 O), Ga at 1.87 Å (5 O), Ga at 1.89 Å (6 O)", "Bader_charge_e": -1.3, "electron's_potential_energy_over_the_mean_at_O_eV": 0.43}}, "search": "12 relaxations at neighbouring places, 47 NEBs and 57 saddles, after pooling with another search in this cell", "hops": [{"hop": "the vacancy moves", "saddles_on_the_way": 6, "at_the_highest": "a rearrangement on the way", "film's_change": {"furthest_move": "O by 2.73 Å", "move_over_0.5_Å": "13 O, 2 In and 7 Ga", "bonds_broken": "5 In–O and 7 Ga–O", "bonds_made": "4 In–O and 9 Ga–O"}, "saddle": {"its_unstable_mode_moves_most": "O", "moving_O's_metals": "Ga at 1.80 Å (4 O), In at 2.09 Å (6 O)", "atoms_within_3.5_Å_of_the_moving_O_xyz": "O 0.00 0.00 0.00; Ga -1.78 0.08 -0.25; In 0.71 -1.89 0.56; Ga -0.16 1.72 1.87; O -1.73 1.96 0.77; In 1.24 1.05 -2.24; O 2.34 -0.50 1.64; O -2.20 1.08 -1.74; O -0.03 -2.85 -1.19; O -0.05 0.36 3.12; O 2.82 1.22 -0.85; O -1.19 -2.81 1.05; O 1.44 2.51 1.47; O 0.43 2.85 -1.56; O 0.68 -0.84 -3.12; O -3.18 -1.11 -0.15; O -2.74 -0.03 2.10", "imaginary_wavenumber_cm⁻¹": 79}, "end": {"metals_about_the_emptied_site": "InGa2"}, "end_over_the_start_eV": {"r²SCAN": 0.33, "HSE06": 0.31, "DD-PBE0": 0.33, "HISS": 0.42, "HSE06, relaxed": 0.32}, "barrier_eV": {"r²SCAN": 0.96, "HSE06": 1.11, "DD-PBE0": 1.17, "HISS": 1.45, "HSE06, relaxed": 1.11}, "barrier's_range_across_methods": {"eV": 0.49, "percent_of_their_mean": 42}, "zero-point_change_eV": -0.09, "other_saddles_that_slow_it": [{"over_r²SCAN's_highest_eV": {"r²SCAN": -0.03, "HSE06": -0.03, "DD-PBE0": -0.03, "HISS": -0.06}, "imaginary_wavenumber_cm⁻¹": 58, "zero-point_change_eV": -0.09, "prefactor_THz": {"100 °C": 340.0, "250 °C": 230.0, "400 °C": 190.0}}, {"over_r²SCAN's_highest_eV": {"r²SCAN": -0.08, "HSE06": -0.16, "DD-PBE0": -0.18, "HISS": -0.24}, "imaginary_wavenumber_cm⁻¹": 71, "zero-point_change_eV": -0.04, "prefactor_THz": {"100 °C": 3.0, "250 °C": 2.4, "400 °C": 2.2}}], "rates": {"100 °C": {"prefactor_THz": 190.0, "log10_of_the_rate_per_second": {"r²SCAN": 0.5, "HSE06": -0.9, "DD-PBE0": -1.7, "HISS": -5.4, "HSE06, relaxed": -1.0}, "range_in_decades": 5.9}, "250 °C": {"prefactor_THz": 130.0, "log10_of_the_rate_per_second": {"r²SCAN": 3.8, "HSE06": 3.0, "DD-PBE0": 2.5, "HISS": -0.1, "HSE06, relaxed": 2.9}, "range_in_decades": 3.9}, "400 °C": {"prefactor_THz": 110.0, "log10_of_the_rate_per_second": {"r²SCAN": 5.7, "HSE06": 5.1, "DD-PBE0": 4.7, "HISS": 2.8, "HSE06, relaxed": 5.1}, "range_in_decades": 2.9}}, "notes": ["Its rates count the other saddles given too, while the barrier and the prefactor beside them are those of r²SCAN's highest alone. A height over it is from single points at both saddles, as the search left them, with spin tested only at a narrow gap. Relaxed HSE06 takes HSE06's."]}, {"hop": "the vacancy moves", "saddles_on_the_way": 5, "film's_change": {"furthest_move": "O by 1.96 Å", "move_over_0.5_Å": "5 O, 1 Ga and 1 In", "bonds_broken": "1 In–O and 2 Ga–O", "bonds_made": "1 In–O and 3 Ga–O"}, "saddle": {"its_unstable_mode_moves_most": "O", "moving_O's_metals": "Ga at 1.77 Å (4 O), In at 2.02 Å (5 O)", "atoms_within_3.5_Å_of_the_moving_O_xyz": "O 0.00 0.00 0.00; Ga 0.82 -1.56 -0.22; In -0.39 1.96 -0.26; O 1.25 -2.16 1.44; Ga 2.32 1.27 1.41; O 0.51 2.02 -2.21; O 0.98 2.61 1.26; O -0.31 -2.94 -0.91; O 2.65 -1.57 -0.61; O -2.35 1.91 -0.87; O -2.88 -1.28 -0.71; Ga -3.26 0.45 -0.23; O 3.04 1.33 -0.22; O -2.99 0.53 1.57; In -1.72 -2.00 -2.23", "imaginary_wavenumber_cm⁻¹": 142}, "end": {"metals_about_the_emptied_site": "InGa2"}, "end_over_the_start_eV": {"r²SCAN": 0.47, "HSE06": 0.47, "DD-PBE0": 0.47, "HISS": 0.46, "HSE06, relaxed": 0.48}, "barrier_eV": {"r²SCAN": 1.13, "HSE06": 1.17, "DD-PBE0": 1.17, "HISS": 1.2, "HSE06, relaxed": 1.18}, "barrier's_range_across_methods": {"eV": 0.07, "percent_of_their_mean": 6}, "zero-point_change_eV": -0.03, "rates": {"100 °C": {"prefactor_THz": 11.0, "log10_of_the_rate_per_second": {"r²SCAN": -2.2, "HSE06": -2.7, "DD-PBE0": -2.8, "HISS": -3.2, "HSE06, relaxed": -2.9}, "range_in_decades": 1.0}, "250 °C": {"prefactor_THz": 11.0, "log10_of_the_rate_per_second": {"r²SCAN": 2.1, "HSE06": 1.8, "DD-PBE0": 1.7, "HISS": 1.4, "HSE06, relaxed": 1.7}, "range_in_decades": 0.7}, "400 °C": {"prefactor_THz": 11.0, "log10_of_the_rate_per_second": {"r²SCAN": 4.6, "HSE06": 4.3, "DD-PBE0": 4.2, "HISS": 4.0, "HSE06, relaxed": 4.2}, "range_in_decades": 0.5}}}, {"hop": "the vacancy moves", "saddles_on_the_way": 7, "at_the_highest": "a rearrangement on the way", "film's_change": {"furthest_move": "O by 2.60 Å", "move_over_0.5_Å": "13 O, 8 Ga and 1 In", "bonds_broken": "4 In–O and 6 Ga–O", "bonds_made": "6 In–O and 6 Ga–O"}, "saddle": {"its_unstable_mode_moves_most": "O", "moving_O's_metals": "Ga at 1.80 Å (4 O), In at 2.06 Å (5 O)", "atoms_within_3.5_Å_of_the_moving_O_xyz": "O 0.00 0.00 0.00; Ga 1.16 -1.11 0.83; In -2.03 0.07 -0.36; Ga -0.04 1.57 1.85; O -1.71 1.78 0.99; In 0.62 0.19 -2.67; O -1.38 0.92 -2.28; O 1.66 -0.03 2.34; O 2.43 -1.57 -0.36; O 1.00 2.14 -1.73; O 1.34 2.57 1.09; O 0.55 -2.35 2.00; O -0.73 0.40 3.15; Ga -0.70 2.80 -1.53; O -0.21 -3.42 -0.58", "imaginary_wavenumber_cm⁻¹": 130}, "end": {"metals_about_the_emptied_site": "In2Ga"}, "end_over_the_start_eV": {"r²SCAN": 0.95, "HSE06": 1.0, "DD-PBE0": 1.0, "HISS": 1.09, "HSE06, relaxed": 0.99}, "barrier_eV": {"r²SCAN": 1.18, "HSE06": 1.23, "DD-PBE0": 1.23, "HISS": 1.31, "HSE06, relaxed": 1.23}, "barrier's_range_across_methods": {"eV": 0.13, "percent_of_their_mean": 11}, "zero-point_change_eV": 0.0, "other_saddles_that_slow_it": [{"over_r²SCAN's_highest_eV": {"r²SCAN": 0.0, "HSE06": -0.07, "DD-PBE0": -0.08, "HISS": -0.15}, "imaginary_wavenumber_cm⁻¹": 72, "zero-point_change_eV": 0.02, "prefactor_THz": {"100 °C": 1.3, "250 °C": 1.6, "400 °C": 1.8}}], "rates": {"100 °C": {"prefactor_THz": 3.4, "log10_of_the_rate_per_second": {"r²SCAN": -3.9, "HSE06": -4.2, "DD-PBE0": -4.2, "HISS": -5.2, "HSE06, relaxed": -4.1}, "range_in_decades": 1.2}, "250 °C": {"prefactor_THz": 3.7, "log10_of_the_rate_per_second": {"r²SCAN": 0.7, "HSE06": 0.5, "DD-PBE0": 0.6, "HISS": -0.1, "HSE06, relaxed": 0.6}, "range_in_decades": 0.8}, "400 °C": {"prefactor_THz": 3.8, "log10_of_the_rate_per_second": {"r²SCAN": 3.3, "HSE06": 3.1, "DD-PBE0": 3.2, "HISS": 2.7, "HSE06, relaxed": 3.2}, "range_in_decades": 0.6}}, "notes": ["Its rates count the other saddle given too, while the barrier and the prefactor beside them are those of r²SCAN's highest alone. A height over it is from single points at both saddles, as the search left them, with spin tested only at a narrow gap. Relaxed HSE06 takes HSE06's."]}]}, {"charge": "0", "start": {"vacant_O_site_in_the_perfect_film": {"its_metals_(and_how_many_O_each_has)": "Ga at 1.84 Å (4 O), Ga at 1.87 Å (5 O), Ga at 1.89 Å (6 O)", "Bader_charge_e": -1.3, "electron's_potential_energy_over_the_mean_at_O_eV": 0.43}, "trapped_electrons": {"of_the_highest_filled_level": "Ga with 3 O has 20% (and gains 0.66 e), Ga with 3 O has 19% (and gains 0.57 e)", "closest_of_those_metals": "Ga–Ga at 2.41 Å, against 2.76 in the perfect film"}}, "search": "13 relaxations at neighbouring places, 18 NEBs and 19 saddles", "ionising": "It can give electrons to the conduction band. In r²SCAN the lowest such way found has its top 0.47 eV over the start. That is only an upper bound, and has no rate, since the band lies well over its true edge at this k-point.", "hops": "None with a converged saddle and its electrons trapped all the way was found within about 3.5 eV, which doesn't show that there is none."}], "note_on_the_runs": "A run of rough relaxations has up to four, with the time of all and the steps of the longest.", "run_times": ["rough r²SCAN relaxations of a search, in our DFT code, 7 runs (179 atoms): 79 to 1,167 s each on 4 vCPUs (AMD EPYC, Intel Xeon).", "rough r²SCAN bands, with their saddles and descents, in our DFT code, 51 runs (179 atoms): 219 to 3,813 s each on 4 vCPUs (AMD EPYC, Intel Xeon).", "a rough r²SCAN saddle and its descents, in our DFT code, 3 runs (179 atoms): 350 to 548 s each on 4 vCPUs (AMD EPYC 9755).", "rough r²SCAN bands, with their saddles and descents, in our DFT code, 14 runs (179 atoms): 178 to 1,451 s each on 8 vCPUs (AMD EPYC, AMD EPYC 9755).", "r²SCAN saddle search and single point, in our DFT code, 4 runs (179 atoms): 364 to 1,353 s each on 8 vCPUs (AMD EPYC 9755, Intel Xeon).", "single points in HSE06, DD-PBE0, HISS, with the search for lower states, in our DFT code, 6 runs (179 atoms): 39 to 60 s each on one H100.", "HSE06 saddle search and single point, in our DFT code, 3 runs (179 atoms): 28 to 30 s each on one H100.", "r²SCAN relaxation and single point, in our DFT code, 3 runs (179 atoms): 182 to 615 s each on 8 vCPUs (AMD EPYC, AMD EPYC 9755, Intel Xeon).", "HSE06 relaxation and single point, in our DFT code, 3 runs (179 atoms): 22 to 30 s each on one H100.", "the whole cell's rough r²SCAN force constants, by finite differences, in our DFT code, 7 runs (179 atoms): 185 to 263 s each on one H100.", "single points in r²SCAN, HSE06, DD-PBE0, HISS, with the search for lower states, in our DFT code, 5 runs (179 atoms): 40 to 52 s each on one H100."]}